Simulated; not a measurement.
{"material": "Pmc2₁ AlGaN₂(010) [wurtzite (10-10)] on C2/c LiTa₃O₈(010)", "family": "junctions of semiconductors and insulators", "design": {"substrate": "LiTa3O8", "film": "AlGaN2", "fit": 1}, "method": "One abrupt interface between two stoichiometric slabs in vacuum, at 0 K, with the film strained to the substrate. Indices are on the axes of each space group's standard setting. Each crystal was relaxed beforehand in r²SCAN+rVV10 in VASP. The learned potential PET-MAD ranked its faces and endings, and with D3 chose the arrangement, and but for magnetic metals and some other magnets set the film's thinning and inner displacements and each slab's far face, which DFT holds as they are. r²SCAN+rVV10 in our DFT code (PAW, 480 eV, dipole correction) relaxed up to 6 Å on each side of the interface, and the same atoms of each slab alone, for up to three pairs of endings. The values are those of the pair with the highest work of separation less the cost of its two cuts, which is the potential's less what the bare slabs gain in DFT. Band edges are those of the unstrained bulk crystals in HSE06, plus any spin–orbit shift from r²SCAN in VASP, lined up by the atoms' potentials in each slab's middle, and followed to the interface along any field there.", "check_against_measurements": {"summary": "The valence offsets were compared with published measurements on 103 pairs, whatever face was measured, and the conduction offsets on 40, many of them derived from measured gaps. They were 0.91 and 0.93 eV off (root mean square). Half of the valence offsets were within 0.38 eV, but 19 missed by over 1 eV, and the worst by 3.9 eV. Sorted afterwards, those with a face that is said to be made neutral by a partly filled plane, or with a warning of a field, did no better than predicting no change, and those with a gap of over 6 eV were about 1.2 eV off. The work and the dipole are unchecked. About a fifth of the library was added after this comparison: most of its magnets, ordered alloys and semimetals, every crystal of over 24 atoms, and those with Pr, Nd or a noble gas.", "properties": {"valence offset": {"bar": "missed, with a mean error in a change of 0.92 eV, against a bar of 0.35 and 1.76 for predicting no change", "least_change_taken_as_resolved": "0.95 eV"}, "conduction offset": {"bar": "missed, with a mean error in a change of 0.70 eV, against a bar of 0.35 and 1.42 for predicting no change", "least_change_taken_as_resolved": "0.95 eV"}}}, "warnings": ["Under this face, AlGaN₂'s ordered cell has planes with unlike shares of Ga and Al, where a random alloy's are alike. So its bare levels and the values belong to this ordering and ending, and needn't be the alloy's.", "AlGaN₂ is a small ordered cell, which stands for a crystal whose mixed atoms are usually disordered. Its gap and band edges may differ from a random one's by a few tenths of an eV.", "Nothing tests how far the two crystals would react in time, or whether this interface could be grown. Other faces, endings or oxygen contents can give very different values."], "caution": "Some of these results are doubtful; see the notes after them.", "substrate": {"formula": "LiTa3O8", "space_group": "C2/c", "lattice_lengths_A": [9.385, 11.5, 5.027], "face": "(010)", "cells_in_the_ending": 1, "outer_planes_before_relaxing": "O₄, LiTa at 0.4 Å, Ta₂O₂ at 1.4 Å, O₂ at 1.7 Å", "on_the_relaxed_bare_face": "each element's outermost atom lies at a depth of 0.0 Å for O, 0.4 Å for Li and 0.9 Å for Ta", "hse06_gap_eV": 4.91, "r2scan_rvv10_gap_without_spin_orbit_coupling_eV": 3.9, "spin_orbit_coupling_included": true, "bare_ionisation_energy_eV": 8.93, "bare_electron_affinity_eV": 4.03}, "film": {"formula": "AlGaN2", "space_group": "Pmc2_1", "lattice_lengths_A": [3.141, 5.435, 5.088], "face": "(010)", "cells_in_the_ending": 1, "outer_planes_before_relaxing": "GaN, AlN at 0.9 Å, AlN at 2.7 Å", "on_the_relaxed_bare_face": "each element's outermost atom lies at a depth of 0.0 Å for N, 0.2 Å for Ga and 0.8 Å for Al", "note": "The lattice lengths are the unstrained crystal's, and the bare levels the strained film's.", "hse06_gap_eV": 4.39, "r2scan_rvv10_gap_without_spin_orbit_coupling_eV": 3.55, "spin_orbit_coupling_included": true, "bare_ionisation_energy_eV": 6.82, "bare_electron_affinity_eV": 2.43}, "fit": "3 cells of AlGaN₂(010) on 1 of LiTa₃O₈(010), with [001] along [001], in 47.2 Å² and 192 atoms; the film is strained by +0.0% and −1.6% in the plane and +0.6% along its normal", "values": {"valence_offset_eV": 2.2, "conduction_offset_eV": 1.68, "work_of_separation_J_per_m2": 2.06, "shortest_distance_across_A": 1.94, "interface_dipole_eV": 0.08, "alignment": "staggered (type II), with the lower conduction edge in LiTa₃O₈ and the higher valence edge in AlGaN₂"}, "standard_errors": {}, "definitions": {"valence_offset_eV": "The film's valence edge less the substrate's.", "conduction_offset_eV": "The film's conduction edge less the substrate's.", "work_of_separation_J_per_m2": "The energy to part the interface into two relaxed slabs, with the film still strained.", "shortest_distance_across_A": "The shortest distance between an atom of the substrate and one of the film.", "interface_dipole_eV": "How far joining raises the film's levels against the substrate's, from where a common vacuum level puts them."}, "search": ["the learned potential PET-MAD, with D3's dispersion, relaxed 32 placings, and has a work of separation of 2.04 J/m² for this one", "LiTa₃O₈ ends, before relaxing and in one cell of its face, in O₄, LiTa at 0.4 Å, Ta₂O₂ at 1.4 Å, O₂ at 1.7 Å", "AlGaN₂ ends, before relaxing and in one cell of its face, in GaN, AlN at 0.9 Å, AlN at 2.7 Å", "AlGaN₂'s indices are on its ordered cell's axes, and its (010) is the (10-10) face of its parent wurtzite"], "other_endings": [], "bonding": "shortest distance across 1.94 Å (Ga–O, the film's atom first); contacts within 1.17 times their covalent radii and 0.7 Å of both atoms' shortest: Ga–O 6.4 per nm² at 1.94–2.03 Å, N–Ta 2.1 per nm² at 2.03 Å, N–Li 2.1 per nm² at 2.13 Å", "structure": {"cell_A": [[5.027, 0.0, 0.0], [-0.126, 9.384, 0.0], [0.0, 0.0, 57.6]], "symbols": "O O O O Ta Li Ta Ta O O O O O O O O Ta Ta Li Ta O O O O O O O O Ta Li Ta Ta O O O O O O O O Ta Ta Li Ta O O O O O O O O Ta Li Ta Ta O O O O O O O O Ta Ta Li Ta O O O O O O O O Ta Li Ta Ta O O O O O O O O Ta Ta Li Ta O O O O Ga N Al N N Al N Ga Ga N Al N N Al N Ga Ga N Al N N Al N Ga Ga N Al N N Al N Ga Ga N Al N N Al N Ga Ga N Al N N Al N Ga Ga N Al N N Al N Ga Ga N Al N N Al N Ga Ga N Al N N Al N Ga Ga N Al N N Al N Ga Ga N Al N N Al N Ga Ga N Al N N Al N Ga", "substrate_atoms": 96, "positions_from_the_learned_potential_A": [[0.41, 5.91, 7.09], [1.97, 3.48, 7.09], [2.35, 8.29, 7.18], [0.04, 1.09, 7.18], [3.64, 9.38, 7.97], [3.71, 4.69, 7.53], [1.27, 6.87, 8.27], [1.11, 2.51, 8.27], [4.74, 8.11, 8.77], [2.67, 1.28, 8.77], [2.91, 6.03, 8.76], [4.5, 3.36, 8.76], [1.99, 3.36, 9.91], [0.4, 6.02, 9.91], [0.17, 1.16, 10.02], [2.22, 8.23, 10.02], [3.63, 2.51, 10.36], [3.79, 6.87, 10.35], [1.2, 4.69, 11.15], [1.13, 9.38, 11.23], [2.81, 1.16, 11.46], [4.6, 8.22, 11.46], [4.47, 3.63, 11.59], [2.95, 5.76, 11.58], [0.49, 1.09, 12.8], [1.89, 8.29, 12.8], [2.08, 3.6, 13.0], [0.3, 5.79, 13.0], [3.71, 4.69, 13.11], [3.77, 0.0, 13.24], [1.21, 2.25, 14.07], [1.18, 7.13, 14.07], [4.57, 3.44, 14.35], [2.84, 5.94, 14.35], [2.83, 1.35, 14.49], [4.58, 8.03, 14.49], [2.07, 8.03, 15.64], [0.32, 1.35, 15.64], [0.33, 5.94, 15.78], [2.06, 3.44, 15.78], [3.69, 7.13, 16.06], [3.72, 2.25, 16.06], [1.26, 0.0, 16.89], [1.19, 4.69, 17.02], [2.82, 5.79, 17.13], [4.6, 3.6, 17.13], [4.41, 8.29, 17.34], [3.01, 1.09, 17.34], [0.43, 5.79, 18.55], [1.96, 3.6, 18.55], [2.02, 8.29, 18.75], [0.37, 1.1, 18.75], [3.77, 0.0, 18.86], [3.71, 4.69, 18.99], [1.15, 6.95, 19.82], [1.24, 2.44, 19.82], [4.51, 8.14, 20.1], [2.91, 1.25, 20.1], [2.77, 6.04, 20.24], [4.65, 3.34, 20.24], [2.13, 3.34, 21.39], [0.25, 6.04, 21.39], [0.39, 1.25, 21.53], [1.99, 8.14, 21.53], [3.75, 2.44, 21.81], [3.66, 6.95, 21.81], [1.19, 4.69, 22.64], [1.26, 0.0, 22.77], [2.88, 1.1, 22.88], [4.53, 8.29, 22.88], [4.47, 3.6, 23.09], [2.94, 5.79, 23.09], [0.49, 1.08, 24.32], [1.9, 8.3, 24.3], [2.11, 3.58, 24.52], [0.29, 5.8, 24.51], [3.72, 4.71, 24.61], [3.77, 0.0, 24.69], [1.22, 2.24, 25.56], [1.16, 7.16, 25.57], [4.62, 3.47, 25.87], [2.79, 5.92, 25.83], [2.85, 1.37, 26.04], [4.55, 8.05, 25.96], [2.0, 8.07, 27.11], [0.41, 1.38, 27.18], [0.3, 5.97, 27.35], [2.03, 3.4, 27.38], [3.64, 7.19, 27.51], [3.8, 2.24, 27.56], [1.44, 0.23, 28.68], [1.26, 4.72, 28.45], [2.79, 5.8, 28.57], [4.46, 3.72, 28.69], [4.22, 8.15, 28.91], [3.32, 1.19, 28.95], [1.92, 4.27, 50.29], [3.71, 4.26, 50.51], [4.24, 5.83, 49.73], [1.09, 5.83, 49.62], [3.62, 5.83, 47.89], [1.75, 5.83, 47.8], [1.18, 4.26, 46.96], [4.25, 4.27, 46.95], [1.75, 4.27, 45.1], [3.7, 4.27, 45.08], [4.25, 5.84, 44.19], [1.1, 5.83, 44.15], [3.62, 5.82, 42.42], [1.74, 5.84, 42.38], [1.19, 4.27, 41.5], [4.27, 4.27, 41.47], [1.75, 4.27, 39.64], [3.7, 4.27, 39.61], [4.25, 5.84, 38.73], [1.1, 5.83, 38.69], [3.62, 5.82, 36.96], [1.74, 5.84, 36.92], [1.19, 4.27, 36.03], [4.27, 4.27, 36.01], [1.76, 4.26, 34.17], [3.71, 4.26, 34.15], [4.27, 5.82, 33.27], [1.13, 5.81, 33.23], [3.66, 5.81, 31.45], [1.78, 5.89, 31.45], [1.24, 4.32, 30.45], [4.29, 4.22, 30.62], [1.88, 7.4, 50.29], [3.67, 7.39, 50.51], [4.2, 8.96, 49.73], [1.04, 8.95, 49.62], [3.58, 8.96, 47.89], [1.7, 8.96, 47.8], [1.14, 7.39, 46.96], [4.21, 7.4, 46.95], [1.71, 7.4, 45.1], [3.66, 7.4, 45.08], [4.21, 8.96, 44.19], [1.06, 8.95, 44.15], [3.57, 8.95, 42.42], [1.69, 8.96, 42.38], [1.15, 7.4, 41.5], [4.22, 7.4, 41.47], [1.71, 7.4, 39.64], [3.66, 7.4, 39.61], [4.21, 8.96, 38.73], [1.06, 8.95, 38.69], [3.57, 8.95, 36.96], [1.69, 8.96, 36.92], [1.15, 7.4, 36.03], [4.22, 7.4, 36.01], [1.71, 7.4, 34.17], [3.66, 7.37, 34.15], [4.2, 8.97, 33.31], [1.05, 8.97, 33.28], [3.52, 8.96, 31.59], [1.65, 8.96, 31.47], [1.17, 7.39, 30.68], [4.35, 7.47, 30.7], [1.96, 1.14, 50.29], [3.75, 1.14, 50.51], [4.28, 2.71, 49.73], [1.13, 2.7, 49.62], [3.66, 2.7, 47.89], [1.79, 2.7, 47.8], [1.22, 1.14, 46.96], [4.29, 1.14, 46.95], [1.79, 1.14, 45.1], [3.74, 1.14, 45.08], [4.29, 2.71, 44.19], [1.14, 2.7, 44.15], [3.66, 2.7, 42.42], [1.78, 2.71, 42.38], [1.23, 1.14, 41.5], [4.31, 1.14, 41.47], [1.79, 1.14, 39.64], [3.74, 1.14, 39.61], [4.29, 2.71, 38.73], [1.14, 2.7, 38.69], [3.66, 2.7, 36.96], [1.78, 2.71, 36.92], [1.23, 1.14, 36.03], [4.31, 1.14, 36.01], [1.78, 1.16, 34.16], [3.73, 1.15, 34.17], [4.28, 2.7, 33.27], [1.13, 2.72, 33.19], [3.61, 2.7, 31.5], [1.73, 2.65, 31.36], [1.12, 1.1, 30.59], [4.28, 1.09, 30.64]], "relaxed_positions_A": [[0.41, 5.91, 7.09], [1.97, 3.48, 7.09], [2.35, 8.29, 7.18], [0.04, 1.09, 7.18], [3.64, 9.38, 7.97], [3.71, 4.69, 7.53], [1.27, 6.87, 8.27], [1.11, 2.51, 8.27], [4.74, 8.11, 8.77], [2.67, 1.28, 8.77], [2.91, 6.03, 8.76], [4.5, 3.36, 8.76], [1.99, 3.36, 9.91], [0.4, 6.02, 9.91], [0.17, 1.16, 10.02], [2.22, 8.23, 10.02], [3.63, 2.51, 10.36], [3.79, 6.87, 10.35], [1.2, 4.69, 11.15], [1.13, 9.38, 11.23], [2.81, 1.16, 11.46], [4.6, 8.22, 11.46], [4.47, 3.63, 11.59], [2.95, 5.76, 11.58], [0.49, 1.09, 12.8], [1.89, 8.29, 12.8], [2.08, 3.6, 13.0], [0.3, 5.79, 13.0], [3.71, 4.69, 13.11], [3.77, 0.0, 13.24], [1.21, 2.25, 14.07], [1.18, 7.13, 14.07], [4.57, 3.44, 14.35], [2.84, 5.94, 14.35], [2.83, 1.35, 14.49], [4.58, 8.03, 14.49], [2.07, 8.03, 15.64], [0.32, 1.35, 15.64], [0.33, 5.94, 15.78], [2.06, 3.44, 15.78], [3.69, 7.13, 16.06], [3.72, 2.25, 16.06], [1.26, 0.0, 16.89], [1.19, 4.69, 17.02], [2.82, 5.79, 17.13], [4.6, 3.6, 17.13], [4.41, 8.29, 17.34], [3.01, 1.09, 17.34], [0.43, 5.79, 18.55], [1.96, 3.6, 18.55], [2.02, 8.29, 18.75], [0.37, 1.1, 18.75], [3.77, 0.0, 18.86], [3.71, 4.69, 18.99], [1.15, 6.95, 19.82], [1.24, 2.44, 19.82], [4.51, 8.14, 20.1], [2.91, 1.25, 20.1], [2.77, 6.04, 20.24], [4.65, 3.34, 20.24], [2.13, 3.34, 21.39], [0.25, 6.04, 21.39], [0.39, 1.25, 21.53], [1.99, 8.14, 21.53], [3.75, 2.44, 21.81], [3.66, 6.95, 21.81], [1.19, 4.69, 22.64], [1.26, 0.0, 22.77], [2.88, 1.1, 22.88], [4.53, 8.29, 22.88], [4.47, 3.6, 23.09], [2.94, 5.79, 23.09], [0.5, 1.09, 24.31], [1.89, 8.3, 24.3], [2.11, 3.58, 24.53], [0.29, 5.8, 24.52], [3.72, 4.7, 24.63], [3.76, 0.01, 24.71], [1.23, 2.24, 25.58], [1.16, 7.16, 25.58], [4.62, 3.46, 25.86], [2.8, 5.92, 25.83], [2.86, 1.36, 26.03], [4.55, 8.05, 25.97], [2.01, 8.07, 27.12], [0.4, 1.37, 27.18], [0.31, 5.98, 27.37], [2.03, 3.4, 27.38], [3.65, 7.19, 27.53], [3.79, 2.24, 27.57], [1.41, 0.19, 28.7], [1.27, 4.72, 28.48], [2.81, 5.78, 28.58], [4.47, 3.71, 28.68], [4.23, 8.17, 28.91], [3.31, 1.2, 28.96], [1.92, 4.28, 50.31], [3.71, 4.27, 50.53], [4.24, 5.84, 49.75], [1.08, 5.83, 49.63], [3.62, 5.84, 47.9], [1.74, 5.84, 47.81], [1.18, 4.27, 46.98], [4.25, 4.28, 46.96], [1.75, 4.28, 45.12], [3.7, 4.27, 45.09], [4.25, 5.84, 44.21], [1.1, 5.83, 44.17], [3.61, 5.83, 42.44], [1.73, 5.84, 42.4], [1.19, 4.27, 41.52], [4.26, 4.28, 41.49], [1.75, 4.28, 39.65], [3.7, 4.27, 39.63], [4.25, 5.84, 38.74], [1.1, 5.83, 38.7], [3.61, 5.83, 36.97], [1.73, 5.84, 36.93], [1.19, 4.27, 36.05], [4.26, 4.28, 36.02], [1.75, 4.27, 34.19], [3.7, 4.27, 34.16], [4.27, 5.83, 33.29], [1.12, 5.81, 33.24], [3.65, 5.82, 31.46], [1.77, 5.9, 31.46], [1.23, 4.33, 30.47], [4.29, 4.23, 30.64], [1.88, 7.41, 50.31], [3.67, 7.4, 50.53], [4.19, 8.97, 49.75], [1.04, 8.96, 49.63], [3.57, 8.96, 47.9], [1.7, 8.97, 47.81], [1.14, 7.4, 46.98], [4.21, 7.41, 46.96], [1.71, 7.4, 45.12], [3.66, 7.4, 45.09], [4.2, 8.97, 44.21], [1.06, 8.96, 44.17], [3.57, 8.96, 42.44], [1.69, 8.97, 42.4], [1.14, 7.4, 41.52], [4.22, 7.4, 41.49], [1.71, 7.4, 39.65], [3.66, 7.4, 39.63], [4.2, 8.97, 38.74], [1.06, 8.96, 38.7], [3.57, 8.96, 36.97], [1.69, 8.97, 36.93], [1.14, 7.4, 36.05], [4.22, 7.4, 36.02], [1.7, 7.4, 34.19], [3.66, 7.38, 34.16], [4.19, 8.98, 33.33], [1.04, 8.97, 33.29], [3.52, 8.96, 31.6], [1.65, 8.97, 31.47], [1.18, 7.4, 30.67], [4.35, 7.48, 30.72], [1.96, 1.15, 50.31], [3.75, 1.14, 50.53], [4.28, 2.71, 49.75], [1.13, 2.7, 49.63], [3.66, 2.71, 47.9], [1.79, 2.71, 47.81], [1.22, 1.14, 46.98], [4.29, 1.15, 46.96], [1.79, 1.15, 45.12], [3.74, 1.15, 45.09], [4.29, 2.71, 44.21], [1.14, 2.7, 44.17], [3.66, 2.7, 42.44], [1.78, 2.71, 42.4], [1.23, 1.15, 41.52], [4.31, 1.15, 41.49], [1.79, 1.15, 39.65], [3.74, 1.15, 39.63], [4.29, 2.71, 38.74], [1.14, 2.7, 38.7], [3.66, 2.7, 36.97], [1.78, 2.71, 36.93], [1.23, 1.15, 36.05], [4.31, 1.15, 36.02], [1.78, 1.16, 34.18], [3.72, 1.16, 34.18], [4.28, 2.71, 33.29], [1.13, 2.73, 33.2], [3.61, 2.71, 31.5], [1.73, 2.65, 31.39], [1.12, 1.11, 30.59], [4.28, 1.1, 30.66]], "largest_force_eV_per_A": 0.057}, "notes_on_the_results": {"warnings": ["The crystals have begun to react or mix, and the values include that. These atoms have lost at least half of their shortest bonds to their own crystal, and are bonded to the other: 1 O of LiTa₃O₈ (from Li to Ga)."]}, "run_times": ["structure search with the learned potential PET-MAD and D3 (192 atoms): 396 s on 16 vCPUs (AMD EPYC).", "r²SCAN+rVV10 potentials and edges of a bulk crystal in our DFT code, 2 runs (8 to 24 atoms): 5 to 10 s each on 16 vCPUs (AMD EPYC).", "HSE06 band edges of a bulk crystal in our DFT code (24 atoms): 12 s on 60 vCPUs (AMD EPYC).", "HSE06 band edges of a bulk crystal in our DFT code (8 atoms): 7 s on 16 vCPUs (AMD EPYC).", "r²SCAN+rVV10 relaxation of a slab in our DFT code, 3 runs (96 to 192 atoms): 74 to 601 s each on 16 vCPUs (Intel Xeon).", "r²SCAN+rVV10 single point of a slab in our DFT code, 3 runs (96 to 192 atoms): 39 to 147 s each on 16 vCPUs (Intel Xeon)."]}